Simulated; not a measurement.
{"property": "cleavage with guests", "host": "Cu", "host_structure": "fcc", "plane": "(1 0 0)", "guest": "Cr on Cu sites", "coverage": "3.92 per nm², which is 1 in 4 of the plane's own cells", "series": ["The cleavage of fcc Cu on (1 0 0), with guests on Cu sites, 1 in 4 cells", "The cleavage of fcc Cu on (1 0 0), with Cr on Cu sites"], "definition": "The guests lie in an ordered sheet at the cut. The work of separation is the energy to part the crystal at a cut, per unit area, and so is the sum of the two new faces' energies. The rigid one moves the two sides apart with no atom relaxed, and the traction is its slope with the opening. The relaxed work's change for each guest is the guest's energy on the new face less that in the crystal, which is the segregation energy in Rice and Wang's theory of embrittlement. A negative one weakens the crystal. The number of guests is fixed, as in a fast fracture, and every cell is neutral. The relaxed work takes them from their lowest form in the crystal to their lowest on a face, and the rigid one parts the crystal as it has relaxed around them. The rigid values are those of one cut. The cut one layer further along, or one that leaves the guests on the other half, can be weaker. Other defects of the same atoms in the crystal, such as an interstitial guest beside a vacancy, weren't searched, and may be lower. The z axis is the plane's normal, so a slab's upper face is (1 0 0).", "method": "r²SCAN in VASP 6.6.1 (a patched build), on 32 sites that are 14.3 Å thick, in a cell of 5.05 × 5.05 Å, with about 12.5 Å of vacuum once they're apart. The learned potential PET-MAD ranked the plane's cuts, of which r²SCAN's lowest was taken, and searched the clean faces for a reconstruction in this cell. It then relaxed the guest from the faces' outermost Cu sites, and from each sort of Cu site in the crystal, in 22 relaxations. r²SCAN relaxed the lowest forms, and every value and structure here is DFT's. In the crystal the plane's lattice and the cell's lean were held, and its height relaxed on the coarser mesh, so the traction at no opening isn't quite zero. The guest started from 10.5 and 3.5 μB, which VASP spreads over all its valence electrons, so that its d shell gets under half. Proposed forms in which a layer peels off, or a whole dense plane of a clean face slides onto other sites, were left out, since in a metastable crystal they begin another phase. The slab's middle, with 8 of its atoms, was held as in the crystal. The rest was relaxed on 36 k-points, and the energy is on 121 k-points, with Methfessel–Paxton smearing of 0.3 eV and, where its faces differ, a dipole correction. A relaxation had that only if the slab has a gap and its two vacuum levels differ by over 1 eV. The closed cell has the same points in the plane, and its cut was opened by lengthening its third vector, with fewer points along that as it opens, which can move the curve's tail by up to 3% of the work. All values are from plane waves to 600 eV and the PAW datasets Cu_GW and Cr_sv_GW. Stresses were corrected for the basis's Pulay stress. The clean cells were run without spin. PBEsol, RPBE and r²SCAN+rVV10 repeated the key energies, and the traction at r²SCAN's peak, as single points on its structures, strained to their own lattices, but for r²SCAN+rVV10, which is on r²SCAN's. The other functionals had the starting moments of r²SCAN's magnetic states, and tried no others. Bader's charges are from critic2. Neighbours are listed out to 3.08 Å, or to 1.22 times the nearest one's distance if that is more, and gaps are those on the k-mesh. There is no spin–orbit coupling, zero-point motion or temperature.", "known_errors": "On the cases calculated so far, the main method missed its check against published measurements, most of them taken from abstracts or at second hand: against solutes' measured enthalpies of segregation to elements' surfaces, the sign was right in 63 of 69. The size was off by 85% (0.33 eV) at the median of 30, and typically 1.7 times the measured one, and the order was right in 87% of the pairs whose measurements differ by over 30%. In a few tests, a finer k-mesh, a thicker slab or single points in a second code, our DFT code, moved a guest's change in the relaxed work by about 0.01 eV, or under 1% of its cell's work. A harder search of 9 random cases moved none by over 0.01 eV. Those forms are included, but a face, or a guest on a site, may have a lower one too. The changes in the rigid work and the traction depend far more on the guest's form, and on how it lies to the cut: with N in AlN, two equally low forms give the first as 0.0 and −1.0 eV. ", "change_in_the_relaxed_work_eV_per_guest": {"r2SCAN": -0.14, "PBEsol": 0.11, "RPBE": 0.1, "r2SCAN+rVV10": -0.16}, "agreement_on_that_change": "The methods disagree on the sign. They span 0.27 eV, or 212% of their mean size.", "change_in_the_relaxed_work_percent": {"r2SCAN": -2.4, "PBEsol": 1.8, "RPBE": 2.4, "r2SCAN+rVV10": -2.5}, "change_in_the_rigid_work_eV_per_guest": {"r2SCAN": -0.02, "PBEsol": 0.16, "RPBE": 0.15, "r2SCAN+rVV10": -0.04}, "change_in_the_peak_traction_percent": {"r2SCAN": -1.8, "PBEsol": 0.8, "RPBE": 0.8, "r2SCAN+rVV10": -1.7}, "agreement_on_the_traction's_change": "A method is within 1.5 percentage points of zero, so the sign is unsure. The methods span 2.6 percentage points, or 204% of their mean size.", "relaxed_work_of_separation_J_per_m2": {"with_guests": {"r2SCAN": 3.39, "PBEsol": 3.71, "RPBE": 2.55, "r2SCAN+rVV10": 3.97}, "clean": {"r2SCAN": 3.48, "PBEsol": 3.64, "RPBE": 2.49, "r2SCAN+rVV10": 4.07}}, "peak_traction_GPa": {"with_guests": {"r2SCAN": 23.1, "PBEsol": 25.1, "RPBE": 18.4, "r2SCAN+rVV10": 24.8}, "clean": {"r2SCAN": 23.5, "PBEsol": 24.9, "RPBE": 18.2, "r2SCAN+rVV10": 25.2}}, "cut": {"bonds_broken_in_the_cell": "16 Cu–Cu of 2.53 Å", "outermost_atoms": "4 Cu on both faces", "gap_between_its_atomic_planes_ang": 1.79}, "perfect_crystal_r2SCAN": {"space_group": "Fm-3m (225)", "conventional_cell_to_which_the_indices_refer": {"a_ang": 3.573}, "atoms": [{"element": "Cu", "neighbours_ang": "12 Cu at 2.527", "bader_charge_e": 0.0}]}, "guest_in_the_crystal_r2SCAN": {"distance_from_the_cut's_middle_ang": 0.92, "neighbours_ang": "4 Cu at 2.527, 8 Cu at 2.583", "bader_charge_e": 0.74, "moment_muB": 3.2, "expansion_along_the_normal_ang": 0.14, "starts_on_the_coarser_mesh": [{"start": "one of the search's, from 10.5 μB on the guest", "ended": "as the one given"}, {"start": "one of the search's, from 3.5 μB on the guest", "energy_eV": 0.0}], "structure": {"cell_ang": [[5.053, 0.0, 0.0], [0.0, 5.053, 0.0], [0.0, 0.0, 14.438]], "atoms_ang": ["Cu 1.276 1.276 0.946", "Cu 2.527 2.527 2.758", "Cu 3.792 3.792 4.527", "Cu 5.053 5.053 6.317", "Cu 6.314 6.314 8.106", "Cu 7.580 7.580 9.875", "Cu 8.831 8.831 11.688", "Cu 1.276 3.777 0.946", "Cu 2.527 5.053 2.737", "Cu 3.792 6.314 4.527", "Cu 5.053 7.580 6.317", "Cu 6.314 8.846 8.106", "Cu 7.580 10.107 9.896", "Cu 8.831 11.383 11.688", "Cu 10.107 12.634 13.535", "Cu 3.777 1.276 0.946", "Cu 5.053 2.527 2.737", "Cu 6.314 3.792 4.527", "Cu 7.580 5.053 6.317", "Cu 8.846 6.314 8.106", "Cu 10.107 7.580 9.896", "Cu 11.383 8.831 11.688", "Cu 12.634 10.107 13.535", "Cu 3.777 3.777 0.946", "Cu 5.053 5.053 2.722", "Cu 6.314 6.314 4.527", "Cu 7.580 7.580 6.317", "Cu 8.846 8.846 8.106", "Cu 10.107 10.107 9.911", "Cu 11.383 11.383 11.688", "Cu 12.634 12.634 13.535", "Cr 10.107 10.107 13.535"]}}, "guest_on_a_face_r2SCAN": {"face": "upper", "height_over_the_host's_outermost_atom_ang": 0.26, "neighbours_ang": "4 Cu at 2.545, 4 Cu at 2.698", "bader_charge_e": 0.64, "moment_muB": 3.56, "work_function_eV": {"upper_face": 4.34, "lower_face": 4.55}, "moment_muB_per_cell": 4.57, "starts_on_the_coarser_mesh": [{"start": "one of the search's, from 10.5 μB on the guest", "ended": "as the one given"}, {"start": "one of the search's, from 3.5 μB on the guest", "energy_eV": 0.0}], "structure": {"cell_ang": [[5.053, 0.0, 0.0], [0.0, 5.053, 0.0], [0.0, 0.0, 25.0]], "atoms_ang": ["Cu 1.264 1.264 6.289", "Cu 2.527 2.527 8.023", "Cu 3.790 3.790 9.819", "Cu 5.053 5.053 11.610", "Cu 6.317 6.317 13.397", "Cu 7.580 7.580 15.186", "Cu 8.846 8.846 16.983", "Cu 1.264 3.789 6.289", "Cu 2.527 5.053 8.021", "Cu 3.790 6.317 9.819", "Cu 5.053 7.580 11.610", "Cu 6.317 8.843 13.397", "Cu 7.580 10.107 15.184", "Cu 8.846 11.368 16.983", "Cu 10.107 12.634 18.703", "Cu 3.789 1.264 6.289", "Cu 5.053 2.527 8.021", "Cu 6.316 3.790 9.819", "Cu 7.580 5.053 11.610", "Cu 8.843 6.317 13.397", "Cu 10.107 7.580 15.184", "Cu 11.367 8.846 16.983", "Cu 12.633 10.107 18.703", "Cu 3.789 3.789 6.289", "Cu 5.053 5.053 8.022", "Cu 6.316 6.317 9.819", "Cu 7.580 7.580 11.610", "Cu 8.843 8.843 13.397", "Cu 10.107 10.107 15.193", "Cu 11.367 11.368 16.983", "Cu 12.633 12.634 18.746", "Cr 10.107 10.107 19.008"]}}, "clean_slab_r2SCAN": {"work_function_eV": 4.56, "largest_move_from_the_crystal's_sites_ang": 0.03}, "rigid_opening_with_guests_r2SCAN": {"columns": ["opening_ang", "energy_J_per_m2", "traction_GPa", "largest_moment_muB"], "rows": ["0 | 0.0 | 0.52 | 3.2", "0.25 | 0.25 | 17.3 | 3.29", "0.45 | 0.656 | 22.4 | 3.34", "0.58 | 0.953 | 23.1 | 3.37", "0.65 | 1.115 | 22.9 | 3.38", "0.9 | 1.663 | 20.5 | 3.42", "1.4 | 2.49 | 12.7 | 3.46", "2.2 | 3.148 | 4.87 | 3.48", "apart | 3.498 | – | 3.49"]}, "rigid_opening_clean_r2SCAN": {"columns": ["opening_ang", "energy_J_per_m2", "traction_GPa"], "rows": ["0 | 0.0 | 0.1", "0.25 | 0.249 | 17.7", "0.45 | 0.664 | 22.7", "0.58 | 0.967 | 23.5", "0.65 | 1.13 | 23.3", "0.9 | 1.684 | 20.7", "1.4 | 2.515 | 12.8", "2.2 | 3.167 | 4.8", "apart | 3.513 | –"]}, "run_times": ["r²SCAN relaxation of the crystal, in VASP (1 atoms): 227 s on 16 vCPUs (AMD EPYC).", "a search of cuts and their faces on the learned potential PET-MAD (8 atoms): 60 s on 16 vCPUs (AMD EPYC).", "r²SCAN relaxation of a slab, in VASP (8 atoms): 139 s on 16 vCPUs (AMD EPYC).", "r²SCAN relaxation of a slab, from a shake, in VASP (8 atoms): 301 s on 16 vCPUs (AMD EPYC).", "a search of faces in a wider cell on the learned potential PET-MAD (32 atoms): 388 s on 16 vCPUs (AMD EPYC).", "r²SCAN relaxation of a slab, in VASP, 3 runs (32 atoms): 767 to 2,849 s each on 32 vCPUs (AMD EPYC, Intel Xeon).", "r²SCAN relaxation of a slab, from a shake, in VASP (32 atoms): 2,096 s on 32 vCPUs (AMD EPYC).", "a search of a guest's sites on the learned potential PET-MAD (32 atoms): 78 s on 16 vCPUs (Intel Xeon).", "r²SCAN single point of the closed cell, in VASP, 3 runs (32 atoms): 682 to 1,670 s each on 32 vCPUs (AMD EPYC).", "r²SCAN single point of a slab, in VASP, 4 runs (32 atoms): 613 to 3,374 s each on 32 vCPUs (AMD EPYC).", "r²SCAN single point of a partly opened cut, in VASP, 14 runs (32 atoms): 439 to 2,326 s each on 32 vCPUs (AMD EPYC, Intel Xeon).", "PBEsol relaxation of the crystal, in VASP (1 atoms): 38 s on 16 vCPUs (AMD EPYC).", "PBEsol single point of the closed cell, in VASP, 2 runs (32 atoms): 482 to 1,622 s each on 32 vCPUs (AMD EPYC, Intel Xeon).", "PBEsol single point of a slab, in VASP, 4 runs (32 atoms): 492 to 2,258 s each on 32 vCPUs (AMD EPYC, Intel Xeon).", "PBEsol single point of a partly opened cut, in VASP, 2 runs (32 atoms): 432 to 1,435 s each on 32 vCPUs (AMD EPYC).", "RPBE relaxation of the crystal, in VASP (1 atoms): 43 s on 16 vCPUs (AMD EPYC).", "RPBE single point of the closed cell, in VASP, 2 runs (32 atoms): 410 to 1,034 s each on 32 vCPUs (AMD EPYC, Intel Xeon).", "RPBE single point of a slab, in VASP, 4 runs (32 atoms): 596 to 3,604 s each on 32 vCPUs (AMD EPYC, Intel Xeon).", "RPBE single point of a partly opened cut, in VASP, 2 runs (32 atoms): 307 to 960 s each on 32 vCPUs (AMD EPYC, Intel Xeon).", "r²SCAN+rVV10 single point of the closed cell, in VASP, 2 runs (32 atoms): 829 to 2,103 s each on 32 vCPUs (AMD EPYC).", "r²SCAN+rVV10 single point of a slab, in VASP, 4 runs (32 atoms): 971 to 2,812 s each on 32 vCPUs (AMD EPYC, Intel Xeon).", "r²SCAN+rVV10 single point of a partly opened cut, in VASP, 2 runs (32 atoms): 972 to 1,798 s each on 32 vCPUs (AMD EPYC).", "r²SCAN relaxation of the crystal with its guest, in VASP, 2 runs (32 atoms): 1,299 to 1,470 s each on 32 vCPUs (AMD EPYC, Intel Xeon)."]}